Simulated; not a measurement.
{"formula": "BaBeP2O7", "space_group": "P-1", "property": "Bader charges", "method": {"name": "r²SCAN, with Bader's analysis of the density", "program": "our DFT code", "known_error": "In our tests on over 100 crystals, our DFT code's and VASP's mean charges of an element differed by 0.01 e in the median, and by about 0.3 e at most, in perchlorates, where our DFT code's match a calculation with all the electrons."}, "notes": ["Sites are numbered by element in the order of the structure's list, and are given only where an element's atoms differ by 0.05 e or more.", "A Bader charge is not an oxidation state: in a salt it's usually smaller, and in an alloy it also counts how the atoms share the space.", "Our own script averages the atoms' charges, and gives any maximum of the density on a bond between two like atoms of a non-metal or metalloid to those atoms.", "The remaining notes are on the crystal's structure and ground state.", "The gap in r²SCAN is typically 20 to 30% too narrow, by our tests."], "structure": {"cell": {"a": 5.129, "b": 7.372, "c": 7.504, "alpha": 102.4, "beta": 94.95, "gamma": 95.78}, "sites": [["Ba", "2i", 0.2274, 0.279, 0.4219], ["Be", "2i", 0.2683, 0.0722, 0.8358], ["P", "2i", 0.2354, 0.7779, 0.27], ["P", "2i", 0.3494, 0.7067, 0.8995], ["O", "2i", 0.0065, 0.1157, 0.7183], ["O", "2i", 0.192, 0.8583, 0.8492], ["O", "2i", 0.2191, 0.6471, 0.0695], ["O", "2i", 0.2388, 0.6579, 0.4088], ["O", "2i", 0.3254, 0.5381, 0.7458], ["O", "2i", 0.364, 0.2118, 0.0323], ["O", "2i", 0.487, 0.9165, 0.2948]], "relaxed_in": "r²SCAN", "starting_structure": "a guess, made by putting other elements into another crystal's structure, and relaxing or resizing it with learned potentials"}, "values": {"mean_charges_e": {"Ba": 1.71, "Be": 1.78, "P": 3.88, "O": -1.61}, "charges_of_unlike_sites_e": {"O1": -1.63, "O2": -1.63, "O3": -1.6, "O4": -1.57, "O5": -1.57, "O6": -1.63, "O7": -1.63}, "mean_basin_volumes_Å3": {"Ba": 23.6, "Be": 1.4, "P": 2.7, "O": 15.2}}, "ground_state": {"method": "r²SCAN", "program": "our DFT code", "energy_above_hull_meV_per_atom": 1, "magnetic_order": "none"}, "run_times": {"this_property": ["Our DFT code, r²SCAN single point with Bader charges (22 atoms, 144 k-points): 19 s on 16 vCPUs (Intel Xeon)."]}}